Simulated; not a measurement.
{"series": "Ordered monolayers: R = octyl; bare WC(0001), ending in W; 5.47 molecules per nm²", "what_changes": "the head", "about": "These values are gathered from the members' own records, and the series may have further members that aren't given here. A pair of members is compared in the methods that have both. The methods disagree on it if two put it in opposite orders, each by more than any stated margin, and it's otherwise too close to tell if one is within that margin. Signs are counted likewise. A percentage is null where the mean size is within the margin. Agreement between methods doesn't show that they're right.", "quantities": [{"quantity": "the energy of the equation, per molecule, in eV", "methods_and_checks": ["Plane-wave PAW DFT in VASP 6.6.1, at 0 K with no vibrations. rev-vdW-DF2 relaxed the structures, and r²SCAN+rVV10, optB88-vdW and BEEF-vdW are single points on those. These calculations missed our marks against measured monolayers, as their changes of work function are off by 69 to 87%, mostly too negative, and their energies are unchecked. A second, harder search of 55 random layers found a packing over 0.1 eV lower for 3 of them, by up to 0.3 eV (16%). It moved their changes of work function, which depend strongly on the packing, by about 0.14 eV (12%) on average, and by up to 1.6 eV."], "members": [{"member": "R–COOH → RCOO* + ½ H₂", "note": "A carboxylate has bent over, and binds through its carbon too, with two single C–O bonds. Its dipole is unlike the upright form's.", "rev-vdW-DF2": -2.73, "r²SCAN+rVV10": -2.78, "optB88-vdW": -3.06, "BEEF-vdW": -1.91}, {"member": "R–NH₂ → RNH₂*", "rev-vdW-DF2": -1.6, "r²SCAN+rVV10": -1.64, "optB88-vdW": -1.86, "BEEF-vdW": -1.01}, {"member": "R–SH → RS* + ½ H₂", "rev-vdW-DF2": -2.78, "r²SCAN+rVV10": -2.84, "optB88-vdW": -2.99, "BEEF-vdW": -2.12}], "agreement": {"margin": 0.1, "all methods": {"on_each_member's_sign": {"agree": 3, "disagree": 0}, "on_each_pair's_order": {"agree": 2, "disagree": 0, "too_close_to_tell": 1}}, "r²SCAN+rVV10 against rev-vdW-DF2": {"on_each_member's_sign": {"agree": 3, "disagree": 0}, "on_each_pair's_order": {"agree": 2, "disagree": 0, "too_close_to_tell": 1}, "mean_difference": -0.05, "mean_absolute_difference_as_percent_of_the_mean_size": 2.1, "mean_absolute_difference_in_changes_between_members_as_percent_of_their_mean_size": 1.7}, "optB88-vdW against rev-vdW-DF2": {"on_each_member's_sign": {"agree": 3, "disagree": 0}, "on_each_pair's_order": {"agree": 2, "disagree": 0, "too_close_to_tell": 1}, "mean_difference": -0.267, "mean_absolute_difference_as_percent_of_the_mean_size": 11.3, "mean_absolute_difference_in_changes_between_members_as_percent_of_their_mean_size": 10.2}, "BEEF-vdW against rev-vdW-DF2": {"on_each_member's_sign": {"agree": 3, "disagree": 0}, "on_each_pair's_order": {"agree": 2, "disagree": 0, "too_close_to_tell": 1}, "mean_difference": 0.69, "mean_absolute_difference_as_percent_of_the_mean_size": 29.1, "mean_absolute_difference_in_changes_between_members_as_percent_of_their_mean_size": 19.5}}}, {"quantity": "the change of work function, in eV", "methods_and_checks": ["Plane-wave PAW DFT in VASP 6.6.1, at 0 K with no vibrations. rev-vdW-DF2 relaxed the structures, and r²SCAN+rVV10, optB88-vdW and BEEF-vdW are single points on those. These calculations missed our marks against measured monolayers, as their changes of work function are off by 69 to 87%, mostly too negative, and their energies are unchecked. A second, harder search of 55 random layers found a packing over 0.1 eV lower for 3 of them, by up to 0.3 eV (16%). It moved their changes of work function, which depend strongly on the packing, by about 0.14 eV (12%) on average, and by up to 1.6 eV."], "members": [{"member": "R–COOH → RCOO* + ½ H₂", "note": "A carboxylate has bent over, and binds through its carbon too, with two single C–O bonds. Its dipole is unlike the upright form's.", "rev-vdW-DF2": -1.24, "r²SCAN+rVV10": -1.41, "optB88-vdW": -1.18, "BEEF-vdW": -1.14}, {"member": "R–NH₂ → RNH₂*", "rev-vdW-DF2": -3.06, "r²SCAN+rVV10": -3.23, "optB88-vdW": -3.06, "BEEF-vdW": -3.02}, {"member": "R–SH → RS* + ½ H₂", "rev-vdW-DF2": -2.39, "r²SCAN+rVV10": -2.62, "optB88-vdW": -2.34, "BEEF-vdW": -2.29}], "agreement": {"margin": 0.3, "all methods": {"on_each_member's_sign": {"agree": 3, "disagree": 0}, "on_each_pair's_order": {"agree": 3, "disagree": 0}}, "r²SCAN+rVV10 against rev-vdW-DF2": {"on_each_member's_sign": {"agree": 3, "disagree": 0}, "on_each_pair's_order": {"agree": 3, "disagree": 0}, "mean_difference": -0.19, "mean_absolute_difference_as_percent_of_the_mean_size": 8.5, "mean_absolute_difference_in_changes_between_members_as_percent_of_their_mean_size": 3.3}, "optB88-vdW against rev-vdW-DF2": {"on_each_member's_sign": {"agree": 3, "disagree": 0}, "on_each_pair's_order": {"agree": 3, "disagree": 0}, "mean_difference": 0.0367, "mean_absolute_difference_as_percent_of_the_mean_size": 1.6, "mean_absolute_difference_in_changes_between_members_as_percent_of_their_mean_size": 3.3}, "BEEF-vdW against rev-vdW-DF2": {"on_each_member's_sign": {"agree": 3, "disagree": 0}, "on_each_pair's_order": {"agree": 3, "disagree": 0}, "mean_difference": 0.08, "mean_absolute_difference_as_percent_of_the_mean_size": 3.6, "mean_absolute_difference_in_changes_between_members_as_percent_of_their_mean_size": 3.3}}}]}